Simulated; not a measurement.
{"formula": "LiCmTi2O6", "space_group": "Pmc2_1", "property": "magnetic ground state among collinear orders", "method": {"name": "r²SCAN", "program": "dft", "known_error": "On compounds of Ce, Yb and the actinides in our tests, it told rightly whether a magnet has a net moment or is an antiferromagnet in 29 of 41, and gave moments to 30 of 43 that have no magnetic order."}, "notes": ["The moments are spins alone, and a site's is that within a sphere whose radius is about 0.4 of its atom's shortest bond.", "The values with spin–orbit coupling rest on a further run, with no atom moved and the spins started along c. All the others leave it out.", "Nearly all the compounds of Cm from which the hull is built are copies of like elements' compounds, so a missing competing phase is likelier than usual.", "The gap in r²SCAN is typically 20 to 30% too narrow, by our tests.", "With spin–orbit coupling a gap in r²SCAN is usually too narrow, so it needn't be nearer the real one than the gap without."], "caution": "Some of these results are doubtful; see the notes after them.", "values": {"magnetic_order": "antiferromagnetic", "kind_of_order_is_decided_in_this_method": true, "net_moment_μB_per_formula_unit": 0.0, "site_moments_μB": {"Cm": [6.38, -6.38]}, "with_spin_orbit": {"sizes_of_spin_moments_μB": {"Cm": 6.2}}, "without_it_on_the_same_k_points": {"sizes_of_spin_moments_μB": {"Cm": 6.38}}, "list_of_orders": [{"order": "the ground state's order (spins opposed in all of the Cm–Cm pairs at 3.72 Å, all at 3.96 Å, none at 5.31 Å and none at 7.60 Å)", "energy_meV_per_magnetic_atom": -10.8}, {"order": "spins opposed in all of the Cm–Cm pairs at 3.72 Å, all at 3.96 Å, none at 5.31 Å and all at 7.60 Å", "energy_meV_per_magnetic_atom": -10.8}, {"order": "spins opposed in all of the Cm–Cm pairs at 3.72 Å, none at 3.96 Å, all at 5.31 Å and none at 7.60 Å", "energy_meV_per_magnetic_atom": -7.3}, {"order": "spins opposed in all of the Cm–Cm pairs at 3.72 Å, none at 3.96 Å, all at 5.31 Å and all at 7.60 Å", "energy_meV_per_magnetic_atom": -7.3}, {"order": "parallel spins", "energy_meV_per_magnetic_atom": 0}]}, "structure": {"cell": {"a": 7.596, "b": 5.311, "c": 5.543}, "sites": [["Li", "2a", 0, 0.2088, 0], ["Cm", "2b", 0.5, 0.2335, 0.0735], ["Ti", "4c", 0.2337, 0.2642, 0.6], ["O", "2a", 0, 0.1515, 0.6302], ["O", "2b", 0.5, 0.3323, 0.6512], ["O", "4c", 0.2118, 0.4397, 0.9369], ["O", "4c", 0.3004, 0.0437, 0.353]], "relaxed_in": "r²SCAN", "starting_structure": "a guess, made by putting other elements into another crystal's structure, with its cell estimated from like compounds, by learned potentials and a fit to DFT's volumes"}, "ground_state": {"method": "r²SCAN", "program": "dft", "energy_above_hull_meV_per_atom": 7}, "notes_on_the_results": {"notes": ["By their coarse meshes of k-points, the list's energies can be several meV off.", "Spins are opposed in all of the Cm–Cm pairs at 3.72 Å and in all at 3.96 Å. The spins form alternating (001) layers, 2.8 Å apart. The pairs that O bridges at over 140° are Cm–O–Cm at 5.31 Å (161°), all parallel.", "This is the lowest state found from 12 collinear starts. The list's distances and energies, per Cm, are from rougher runs with fewer k-points, on the structure relaxed from parallel spins. With the full k-points, and relaxed only where that promised a gain, this state lies 10.8 meV per Cm below parallel spins. Relaxing this order promised next to no gain, so its structure is the one to which the parallel start relaxed. The list leaves out further states, from −5.4 up."]}}